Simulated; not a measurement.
{"formula": "Ra2ZnIrO6", "space_group": "Fm-3m", "property": "Bader charges", "method": {"name": "r²SCAN, with Bader's analysis of the density", "program": "our DFT code", "known_error": "In our tests on over 100 crystals, our DFT code's and VASP's mean charges of an element differed by 0.01 e in the median, and by about 0.3 e at most, in perchlorates, where our DFT code's match a calculation with all the electrons."}, "notes": ["A Bader charge is not an oxidation state: in a salt it's usually smaller, and in an alloy it also counts how the atoms share the space.", "Our own script averages the atoms' charges, and gives any maximum of the density on a bond between two like atoms of a non-metal or metalloid to those atoms.", "The values leave out spin–orbit coupling.", "The remaining notes are on the crystal's structure and ground state.", "Nearly all the compounds of Ra from which the hull is built are copies of like elements' compounds, so a missing competing phase is likelier than usual.", "With spin–orbit coupling a gap in r²SCAN is usually too narrow, so it needn't be nearer the real one than the gap without.", "The magnetic orders were compared without spin–orbit coupling, which is strong on Ir, and can change which is lowest.", "r²SCAN can choose the wrong magnetic order, or give one to a crystal that really has none."], "caution": "The crystal's structure or ground state is in some doubt; see the notes after the results.", "structure": {"cell": {"a": 8.215}, "sites": [["Ra", "8c", 0.25, 0.25, 0.25], ["Zn", "4a", 0, 0, 0], ["Ir", "4b", 0.5, 0.5, 0.5], ["O", "24e", 0.2621, 0, 0]], "relaxed_in": "r²SCAN", "starting_structure": "a guess, made by putting other elements into another crystal's structure, with its cell estimated from like compounds, by learned potentials and a fit to DFT's volumes"}, "values": {"mean_charges_e": {"Ra": 1.65, "Zn": 1.42, "Ir": 2.17, "O": -1.15}, "mean_basin_volumes_Å3": {"Ra": 23.4, "Zn": 8.9, "Ir": 10.5, "O": 12.1}}, "ground_state": {"method": "r²SCAN", "program": "our DFT code", "energy_above_hull_meV_per_atom": 3, "magnetic_order": "antiferromagnetic"}, "notes_on_the_results": {"notes": ["The remaining notes are on the crystal's structure and ground state.", "Without a U, the gap in r²SCAN of a compound with moments on an open d shell can be several times too narrow."]}, "run_times": {"this_property": ["Our DFT code, r²SCAN single point with Bader charges (20 atoms, 150 k-points, spin-polarised): 16 s on 16 vCPUs (Intel Xeon)."]}}